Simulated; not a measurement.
{"formula": "InW4Se8", "space_group": "F-43m", "property": "Bader charges", "method": {"name": "r²SCAN, with Bader's analysis of the density", "program": "our DFT code", "known_error": "In our tests on over 100 crystals, our DFT code's and VASP's mean charges of an element differed by 0.01 e in the median, and by about 0.3 e at most, in perchlorates, where our DFT code's match a calculation with all the electrons."}, "notes": ["Sites are numbered by element in the order of the structure's list, and are given only where an element's atoms differ by 0.05 e or more.", "A range is over the atoms of one site, which the magnetic order or its distortion makes unlike.", "A Bader charge is not an oxidation state: in a salt it's usually smaller, and in an alloy it also counts how the atoms share the space.", "Our own script averages the atoms' charges, and gives any maximum of the density on a bond between two like atoms of a non-metal or metalloid to those atoms.", "The values leave out spin–orbit coupling.", "The remaining notes are on the crystal's structure and ground state.", "With spin–orbit coupling a gap in r²SCAN is usually too narrow, so it needn't be nearer the real one than the gap without.", "r²SCAN can choose the wrong magnetic order, or give one to a crystal that really has none."], "caution": "The crystal's structure or ground state is in some doubt; see the notes after the results.", "structure": {"cell": {"a": 10.37}, "sites": [["In", "4a", 0, 0, 0], ["W", "16e", 0.4015, 0.4015, 0.4015], ["Se", "16e", 0.1413, 0.1413, 0.1413], ["Se", "16e", 0.6349, 0.6349, 0.6349]], "relaxed_in": "r²SCAN", "starting_structure": "a guess, made by putting other elements into a known structure and scaling its cell"}, "values": {"mean_charges_e": {"In": 1.11, "W": 1.12, "Se": -0.7}, "charges_of_unlike_sites_e": {"W": {"from": 1.07, "to": 1.13}, "Se1": -0.78, "Se2": -0.61}, "mean_basin_volumes_Å3": {"In": 19.7, "W": 15.0, "Se": 24.9}}, "ground_state": {"method": "r²SCAN", "program": "our DFT code", "energy_above_hull_meV_per_atom": 100, "magnetic_order": "ferromagnetic", "kind_of_order_is_decided_in_this_method": false}, "notes_on_the_results": {"notes": ["The remaining notes are on the crystal's structure and ground state.", "The magnetic order is undecided, since the lowest states are too close to rank with confidence.", "A distortion to a lower symmetry strains the crystal by up to 1.4% and shifts atoms by up to 0.07 Å, which is averaged out in the structure that is given.", "In r²SCAN, a gap as narrow as this crystal's is often half the real one, or less."]}, "run_times": {"this_property": ["Our DFT code, r²SCAN single point with Bader charges (13 atoms, 5×5×5 k-mesh, spin-polarised): 1.7 min on 4 vCPUs (Intel Xeon)."]}}